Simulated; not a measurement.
{"property": "how strain changes a point defect's energies", "host": "polar orthorhombic HfO2", "formula": "HfO2", "defect": "In on a site of Hf", "symbol": "In_Hf", "method": "Plane-wave PAW DFT, in a supercell of 144 sites with one k-point away from Γ, Gaussian smearing of 0.01 eV and no symmetry, at 0 K and without vibrations, dispersion or spin–orbit coupling. Each charge starts from its own lowest site, structure and spin, which a search of many sites, rebonded shapes and random moves had found in r²SCAN and HSE06, without strain and with an older build. HSE06 relaxed the atoms to 0.005 eV/Å without strain, and to 0.01 at each strain of the series. DD-r²SCAN and r²SCAN each moved the atoms again, without strain. Each method has its own lattice and elastic constants, and its cutoff's middle is 510 eV in HSE06, 570 eV in DD-r²SCAN and 570 eV in r²SCAN. DD-r²SCAN is a dielectric-dependent global hybrid on r²SCAN, whose 21.2% of exact exchange is the inverse of r²SCAN's optical permittivity. Each relaxed cell was searched for lower electronic states. A strained one starts from the unstrained structure and magnetic order, so another form may come lower under strain. Dipoles come from the stress less the perfect supercell's, averaged over the defect's own symmetry. Charged formation energies have Kumagai and Oba's correction, with r²SCAN's static permittivity and its slope in the strain. Their dipoles take the band edge's own slope, in place of the program's estimated offset.", "known_error": "Against measurements, and as a share of their mean size, HSE06 missed the volumes of 12 dopants in Si, Ge, GaAs and diamond by 20% on average, the pressure shifts of 16 levels in Si, Ge, GaAs and InP by 19%, and the traceless dipoles of 6 defects in Si and diamond by 26%, with every clear sign right. Most of those levels' shifts are largely the band's own. No other host was checked, and so no oxide or nitride.", "definitions": "Strain and stress are positive in tension. The conventional cell's a lies along x and its b in the plane of x and y, and tensors are listed as xx, yy, zz, yz, xz and xy. The elastic dipole is minus the formation energy's slope in the strain, with the atoms' chemical potentials fixed. The relaxation volume is that energy's slope in the pressure, where 1 Å³ is 6.24 meV/GPa. It's the crystal's change of volume at a fixed number of sites. An atom's listed neighbours are only its nearest, and may leave out bonds that are over about a tenth longer. A charged defect's values depend on where its electrons go, and have the Fermi level tied to the valence band's top unless they name the conduction band. Where a strain splits either edge, dipoles and slopes take its mean, while the series takes the highest valence state and the lowest conduction one. Under biaxial strain the crystal is a film on the named plane with a free face, and under uniaxial stress a bar along the named direction with free sides, both by linear elasticity. The values hold only for the printed form and its copies under the host's symmetry. Any form on an unlike site or along an unlike bond wasn't strained, though it can lie close in energy and have slopes of the other sign.", "notes": ["By the search it can also take the charge -3, 0 and +1, at which it wasn't strained."], "host_crystal": {"space_group": "Pca2_1", "a_b_c_Å": {"HSE06": [5.245, 5.034, 5.061], "DD-r²SCAN": [5.226, 5.017, 5.043], "r²SCAN": [5.246, 5.03, 5.059]}, "volume_per_atom_Å3": {"HSE06": 11.14, "DD-r²SCAN": 11.02, "r²SCAN": 11.12}, "bulk_modulus_GPa": {"HSE06": 222, "DD-r²SCAN": 235, "r²SCAN": 223}, "elastic_constants_in_HSE06_GPa": {"C11": 384, "C12": 146, "C13": 108, "C22": 425, "C23": 134, "C33": 416, "C44": 100, "C55": 93, "C66": 137}, "band_gap_eV": {"HSE06": 6.09, "DD-r²SCAN": 6.9, "r²SCAN": 4.94}, "gap_under_pressure_meV_per_GPa": {"HSE06": 8.8, "DD-r²SCAN": 11.3, "r²SCAN": 11.1}, "dipole_to_add_per_unit_charge_for_the_conduction_band_in_HSE06_eV": [-0.1, 2.9, 3.4, 0.0, 0.0, 0.0]}, "states": [{"charge": -1, "net_spin_μB": 0, "structure_in_HSE06": {"point_group_within_0.1_Å": "1", "in_words": "One In has 7 O at 2.08 to 2.40 Å, and lies on a site of Hf, which in the perfect crystal has 7 neighbours at a mean 2.15 Å.", "nearest_atoms_Å": ["In 0.00 0.00 0.00", "O -0.91 -1.70 -0.79", "O -1.42 1.04 1.22", "O 1.78 -0.99 -0.81", "O 0.56 -0.97 1.90", "O 1.09 1.45 -1.33", "O 1.26 1.44 1.26", "O -1.64 1.10 -1.36"]}, "Bader_charges_and_volumes_in_HSE06": "In +2.05 e and 10.9 Å³; the perfect host's Hf +2.78 e and 9.7 Å³; the perfect host's O -1.39 e and 11.9 Å³", "elastic_dipole_eV": {"HSE06": [3.2, 6.6, 6.4, -0.1, 0.8, -0.1], "DD-r²SCAN": [3.1, 6.5, 6.2, -0.1, 0.8, -0.1], "r²SCAN": [3.3, 6.6, 6.4, 0.0, 0.7, 0.0]}, "relaxation_volume_Å3": {"HSE06": 3.8, "DD-r²SCAN": 3.6, "r²SCAN": 3.8}, "relaxation_volume_with_the_Fermi_level_at_the_conduction_band_Å3": {"HSE06": 2.4, "DD-r²SCAN": 1.7, "r²SCAN": 2.1}, "slopes_of_the_formation_energy": {"meV_per_%_of_biaxial_strain": {"(0 0 1)": {"HSE06": -61, "DD-r²SCAN": -59, "r²SCAN": -60}}, "meV_per_%_of_strain_under_uniaxial_stress": {"[1 0 0]": {"HSE06": -2, "DD-r²SCAN": 0, "r²SCAN": -2}}}}], "agreement_of_the_methods": "Each of the defect's volumes and slopes has 3 methods. Of the 3 that aren't close to zero, they agree on every sign, and their range is a median 7% of the largest size.", "series_in_HSE06": {"hydrostatic_pressure": {"volume_change_%": [-1.5, 0.0, 1.5], "pressure_GPa": [3.48, 0.0, -3.15], "band_gap_eV": [6.121, 6.085, 6.062], "charge_-1": {"change_in_formation_energy_meV": [79, 0, -76], "mean_distance_from_In_to_its_6_nearest_O_Å": [2.186, 2.194, 2.201]}}, "biaxial_strain_on_(0 0 1)": {"strain_%": [-2.0, -1.0, 0.0, 1.0, 2.0], "stress_GPa": [-10.51, -5.04, 0.0, 4.52, 8.34], "volume_change_per_unit_strain": 1.42, "band_gap_eV": [6.093, 6.098, 6.085, 6.081, 6.102], "rise_of_the_valence_top_beyond_its_mean_slope_meV": [17, -2, 0, -3, -18], "charge_-1": {"change_in_formation_energy_meV": [86, 58, 0, -60, -119], "mean_distance_from_In_to_its_6_nearest_O_Å": [2.18, 2.187, 2.194, 2.2, 2.204]}}, "uniaxial_stress_along_[1 0 0]": {"strain_%": [-1.0, 0.0, 1.0], "stress_GPa": [-3.36, 0.0, 3.11], "volume_change_per_unit_strain": 0.54, "band_gap_eV": [6.071, 6.085, 6.102], "charge_-1": {"change_in_formation_energy_meV": [0, 0, -3], "mean_distance_from_In_to_its_6_nearest_O_Å": [2.193, 2.194, 2.194]}}}, "run_times": ["HSE06 relaxation and search for lower states of the perfect supercell, in the DFT code (144 atoms): 43 s on one H200.", "HSE06 relaxation and search for lower states, in the DFT code (144 atoms): 38 s on one H200.", "HSE06 relaxations and searches for lower states under strain of the perfect supercell, in the DFT code, 3 runs (144 atoms): 71 to 142 s each on one H200.", "HSE06 relaxations and searches for lower states under strain, in the DFT code (144 atoms): 244 s on one H200.", "DD-r²SCAN relaxation and search for lower states of the perfect supercell, in the DFT code (144 atoms): 57 s on one H100.", "DD-r²SCAN relaxation and search for lower states, in the DFT code (144 atoms): 58 s on one H200.", "r²SCAN relaxation and search for lower states of the perfect supercell, in the DFT code (144 atoms): 171 s on 16 vCPUs (AMD EPYC).", "r²SCAN relaxation and search for lower states, in the DFT code (144 atoms): 192 s on 16 vCPUs (AMD EPYC)."]}